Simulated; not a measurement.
{"formula": "KEu4F10", "space_group": "I4/m", "property": "band gap", "method": {"name": "HSE06, without phonons or spin–orbit coupling", "program": "dft", "known_error": "In our tests HSE06 and r²SCAN disagreed on which magnets are half-metals, as on Co₂MnSi and Co₂FeSi, and we have no test of one spin's gap against measurement."}, "notes": ["HSE06 exaggerates a metal's splitting of the spins, and can make a half-metal of one that really has no such gap, or no moments.", "The calculation keeps the crystal's symmetry, so it could miss a gap that needs orbitals or charges to order, or atoms to pair.", "The remaining notes are on the crystal's structure and ground state.", "r²SCAN puts Eu's filled 4f levels too high, which narrows the gap of a compound of divalent Eu or closes it, and its volume can be 5% too small.", "Without a U, r²SCAN can turn an insulating oxide or halide with moments into a metal.", "r²SCAN can choose the wrong magnetic order in a metal."], "caution": "The crystal's structure or ground state is in some doubt; see the notes after the results.", "values": {"band_gap_eV": 0.0, "gap_of_one_spin_eV": 9.09}, "structure": {"cell": {"a": 9.136, "c": 5.79}, "sites": [["K", "2a", 0, 0, 0], ["Eu", "8h", 0.2017, 0.3976, 0], ["F", "4d", 0, 0.5, 0.25], ["F", "16i", 0.1031, 0.2122, 0.2632]], "relaxed_in": "r²SCAN", "starting_structure": "a guess, made by putting other elements into another crystal's structure, and relaxing or resizing it with learned potentials"}, "ground_state": {"method": "r²SCAN", "program": "dft", "energy_above_hull_meV_per_atom": 0, "band_gap_eV": 0.0, "magnetic_order": "ferromagnetic", "kind_of_order_is_decided_in_this_method": false}, "notes_on_the_results": {"notes": ["It is a half-metal in HSE06: the minority spin has a gap of 9.09 eV, with the Fermi level about 6.0 eV above the gap's lower edge.", "In r²SCAN it is a half-metal too.", "The remaining notes are on the crystal's structure and ground state.", "The magnetic order is undecided, since the lowest states are too close to rank with confidence.", "The ground state's Fermi level lies less than 0.1 eV below a gap of about 1.5 eV, with 1 hole between them for every 15 atoms."]}, "run_times": {"this_property": ["HSE06 single point with band energies, 2 runs (15 atoms, 81 k-points, bands at 9 k-points, spin-polarised): 1.8 to 2.7 min each on 16 vCPUs (Intel Xeon).", "PBEsol+U single point, 2 runs (15 atoms, 3×3×3 k-mesh, spin-polarised): 6 to 10 s each on 4 vCPUs (Intel Xeon).", "PBEsol+U search for the lowest filling of the orbitals (15 atoms, 3×3×3 k-mesh, spin-polarised, light settings): 2.9 min on 4 vCPUs (Intel Xeon).", "Together these used 83 vCPU-minutes."]}}